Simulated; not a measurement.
{"reaction": "Ga(CH3)3 + SiH2 → Ga(SiH2CH3)(CH3)2", "what": "Insertion in the gas: SiH2 inserts into the Ga–CH3 bond.", "about": "One reaction of two uncharged molecules in the gas. The first is a precursor for atomic layer or chemical vapour deposition, a fragment of one or the product of its earlier exchanges, and the other a co-reactant, etchant, by-product or radical that it may meet. Such reactions run where doses overlap, and are only analogues of those on a surface. The reaction was listed by rule, so the same pair may react faster in another way, and its molecules may never have been made. Each is taken as a monomer, though some, such as BH3 and many of Al's, dimerise. Formulas show which atoms are joined, and no multiple bonds.", "method": {"program": "PySCF 2.15.1, in Gaussian basis sets with density fitting. Elements beyond Kr have scalar-relativistic core potentials, and lighter ones no relativity.", "search": "The learned potential OrbMol-v2 searched each molecule's shapes, conformers and spins. It sought the path from random guesses with the bonds half made, and by drawing the free molecules together, and followed each saddle down on both sides. Isomers of one complex are taken to interconvert freely.", "structures": "The lowest few forms of each molecule and the lowest path's saddles were relaxed in ωB97X-D3(BJ), in def2-TZVP with def2-SVP on C and H. So were that path's intermediates, and the reactants' complex and the deepest one where the potential binds them by over 34 kJ/mol, in one whole spin. That functional also gave the harmonic vibrations (by finite differences), the dipoles, the Mayer bond orders and the Hirshfeld charges, whose free atoms are spherical, spin-restricted Hartree–Fock ones.", "energies": "Single points on those structures in def2-TZVPD, with no counterpoise correction. ωB97M-V is the main method, and each molecule has the spin that is lowest in it. Open shells are unrestricted, and so is a singlet saddle, pair's complex or molecule with a partly filled d shell, where ωB97X-D3(BJ) finds that lower. Those states were tested for stability only in that functional, from which the others start. The d⁰ molecules of Cr, Ru and Os were tested too, unless a doubt says otherwise, but are taken as open shells only where all four functionals prefer that by 8 kJ/mol or more, since exact exchange favours it. Other singlet molecules are restricted and untested. r²SCAN has no exact exchange, and usually puts barriers too low. Spin–orbit coupling is left out, but for the levels of free O, OH and halogen atoms, which are from separate first-order PBE0 runs in our DFT code.", "CCSD(T)": "On restricted Hartree–Fock orbitals with a frozen core, in def2-TZVPP, plus MP2's change on going to def2-QZVPP. It isn't extrapolated to a complete basis. Transition metals' outer s and p shells, and the d shells of Ga to Br and In to I, are correlated in these valence bases with no counterpoise correction, which overbinds their saddles and complexes (by up to 26 kJ/mol, or 39%, in a few tests in MP2).", "thermal_terms": "Ideal gases at 1 bar, of rigid rotors with unscaled harmonic vibrations, each in one conformer. The entropy of modes under about 100 cm⁻¹ is damped by Grimme's formula. All the methods share these terms.", "rates": "Transition-state theory from the free reactants over each saddle, with Eckart's tunnelling. That is in series with their meeting, as hard spheres 5 Å across, and with the products' parting, by detailed balance with such a meeting (or for a single product, with its falling apart at kT/h). They're forward rates, in the limit of high pressure, with any complex in a steady state. An error of 10 kJ/mol changes one eightfold at 300 °C. The shared entropies' error can be tenfold too, and isn't in the spread."}, "known_errors": ["Against measurements on small molecules, ωB97M-V missed three of our five marks. Its reaction enthalpies are off by 7 kJ/mol on average (8%) in 27 cases with no transition metal, which passed, and by 20 (24%) in 14 with one, which missed. Its 16 rates of abstraction are off threefold on average, which passed. Its 12 other rates are off twentyfold, and their changes between like cases by 106%, which missed. The worst are its only two of transition metals: Ti(NMe2)4 with NH3 is ten million times too slow, for no known reason, and Fe(CO)4 with H2, which changes spin, 20,000 times too fast. Its 20 activation energies are off by 7 kJ/mol (42%), which missed. In that order CCSD(T), which lacks that Ti case, is off by 6%, 16%, elevenfold, eightfold and 21%. Four more cases have no calculated rate. Nearly all the rates are of silanes and germanes, and none is of Mo, W, Ru, Rh or Ir, nor of an exchange between centres, a silylation, an addition to an oxo or a transfer of O.", "In 47 random cases with a rate, most of them small, a separate search from other random starts gave one over ten times higher in 1 (2%), by 300,000 times, and over ten times lower in 2.", "DFT refines only the potential's lowest saddle for a stage, unless that fails. "], "molecules": {"Ga(CH3)3": {"spin": "singlet", "reacting_bonds": ["Ga–C 1.97 Å, order 1.03"], "charges_e": ["Ga +0.52"], "dipole_D": 0.0, "symmetry_number": 6}, "SiH2": {"spin": "singlet", "dipole_D": 0.27, "symmetry_number": 2}, "Ga(SiH2CH3)(CH3)2": {"spin": "singlet", "reacting_bonds": ["Ga–Si 2.40 Å, order 0.92", "Si–C 1.88 Å, order 1.10"], "charges_e": ["Ga +0.42", "Si +0.16"], "dipole_D": 0.89, "symmetry_number": 1}}, "the_parted_bond_in_the_product": "Ga–C 3.58 Å, order 0.00", "reaction_enthalpy_at_298_K_kJ_mol": {"ωB97M-V": -236.1, "PW6B95-D3(BJ)": -248.9, "PBE0-D3(BJ)": -262.3, "r²SCAN-D4": -266.3, "CCSD(T)": -237.2, "range": "30.2 kJ/mol, 12% of their mean size", "signs": "agree"}, "of_which_zero_point_kJ_mol": 17.8, "reaction_entropy_at_298_K_J_mol_K": -142.6, "ωB97M-V_reaction_free_energy_at_1_bar_kJ_mol": {"100 °C": -182.5, "200 °C": -167.7, "300 °C": -153.1, "400 °C": -138.5}, "paths": [{"whole_spin": "singlet", "tries": 64, "path": "The lowest found. A lower one may exist.", "stages": [{"no_barrier": "On the potential the free reactants can fall together into the product with no barrier. ωB97X-D3(BJ) single points at 23 places on that approach, from +2 to -281 kJ/mol over those molecules in their lowest spins, show none over 4 kJ/mol, though one between two of them wouldn't show, and that functional and basis tend to bind more than ωB97M-V does."}]}], "rates": {"no_saddle": "The methods enter only by the reaction's free energy, so their agreement says nothing of the rate's error.", "°C": [100, 200, 300, 400], "log10_rate_constant_cm3_per_molecule_and_s": {"hard spheres": [-9.3, -9.3, -9.3, -9.2]}, "ωB97M-V_log10_chance_per_collision": [0.0, 0.0, 0.0, 0.0], "ωB97M-V_limited_at_300_°C_by": "the reactants' meeting, so this is only a ceiling, and the need to line up can make the real rate far lower"}, "doubts": ["A single product has to lose its energy in collisions, so at a reactor's low pressure the rate can be far lower, or the product may fall apart in another way."], "run_times": ["search over shapes, conformers and spins, with the learned potential OrbMol-v2, 3 runs (3 to 16 atoms): 13 to 26 s each on 4 vCPUs (Intel Xeon).", "ωB97X-D3(BJ) relaxations and vibrations, and single points in four functionals, in PySCF, 2 runs (3 to 13 atoms): 13 to 341 s each on 4 vCPUs (AMD EPYC, Intel Xeon).", "ωB97X-D3(BJ) relaxations and vibrations, and single points in four functionals, in PySCF (16 atoms): 448 s on 8 vCPUs (AMD EPYC).", "search for a reaction's path, with the learned potential OrbMol-v2 (16 atoms): 277 s on 16 vCPUs (AMD EPYC).", "ωB97X-D3(BJ) single points along a path, in PySCF (16 atoms): 140 s on 8 vCPUs (AMD EPYC).", "CCSD(T) in a triple-zeta basis, and MP2 in that and a quadruple-zeta one, in PySCF (13 atoms): 567 s on 8 vCPUs (Intel Xeon).", "CCSD(T) in a triple-zeta basis, and MP2 in that and a quadruple-zeta one, in PySCF (3 atoms): 7 s on 4 vCPUs (AMD EPYC).", "CCSD(T) in a triple-zeta basis, and MP2 in that and a quadruple-zeta one, in PySCF (16 atoms): 780 s on 16 vCPUs (AMD EPYC)."]}